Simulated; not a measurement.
{"reaction": "HfHCl3 + BH3 → HfH2Cl2 + BH2Cl", "what": "Exchange of ligands in the gas: Cl on Hf changes places with H on the B of BH3.", "about": "One reaction of two uncharged molecules in the gas. The first is a precursor for atomic layer or chemical vapour deposition, a fragment of one or the product of its earlier exchanges, and the other a co-reactant, etchant, by-product or radical that it may meet. Such reactions run where doses overlap, and are only analogues of those on a surface. The reaction was listed by rule, so the same pair may react faster in another way, and its molecules may never have been made. Each is taken as a monomer, though some, such as BH3 and many of Al's, dimerise. Formulas show which atoms are joined, and no multiple bonds.", "method": {"program": "PySCF 2.15.1, in Gaussian basis sets with density fitting. Elements beyond Kr have scalar-relativistic core potentials, and lighter ones no relativity.", "search": "The learned potential OrbMol-v2 searched each molecule's shapes, conformers and spins. It sought the path from random guesses with the bonds half made, and by drawing the free molecules together, and followed each saddle down on both sides. Isomers of one complex are taken to interconvert freely.", "structures": "The lowest few forms of each molecule and the lowest path's saddles were relaxed in ωB97X-D3(BJ), in def2-TZVP with def2-SVP on C and H. So were that path's intermediates, and the reactants' complex and the deepest one where the potential binds them by over 34 kJ/mol, in one whole spin. That functional also gave the harmonic vibrations (by finite differences), the dipoles, the Mayer bond orders and the Hirshfeld charges, whose free atoms are spherical, spin-restricted Hartree–Fock ones.", "energies": "Single points on those structures in def2-TZVPD, with no counterpoise correction. ωB97M-V is the main method, and each molecule has the spin that is lowest in it. Open shells are unrestricted, and so is a singlet saddle, pair's complex or molecule with a partly filled d shell, where ωB97X-D3(BJ) finds that lower. Those states were tested for stability only in that functional, from which the others start. The d⁰ molecules of Cr, Ru and Os were tested too, unless a doubt says otherwise, but are taken as open shells only where all four functionals prefer that by 8 kJ/mol or more, since exact exchange favours it. Other singlet molecules are restricted and untested. r²SCAN has no exact exchange, and usually puts barriers too low. Spin–orbit coupling is left out, but for the levels of free O, OH and halogen atoms, which are from separate first-order PBE0 runs in our DFT code.", "CCSD(T)": "On restricted Hartree–Fock orbitals with a frozen core, in def2-TZVPP, plus MP2's change on going to def2-QZVPP. It isn't extrapolated to a complete basis. Transition metals' outer s and p shells, and the d shells of Ga to Br and In to I, are correlated in these valence bases with no counterpoise correction, which overbinds their saddles and complexes (by up to 26 kJ/mol, or 39%, in a few tests in MP2).", "thermal_terms": "Ideal gases at 1 bar, of rigid rotors with unscaled harmonic vibrations, each in one conformer. The entropy of modes under about 100 cm⁻¹ is damped by Grimme's formula. All the methods share these terms.", "rates": "Transition-state theory from the free reactants over each saddle, with Eckart's tunnelling. That is in series with their meeting, as hard spheres 5 Å across, and with the products' parting, by detailed balance with such a meeting (or for a single product, with its falling apart at kT/h). They're forward rates, in the limit of high pressure, with any complex in a steady state. An error of 10 kJ/mol changes one eightfold at 300 °C. The shared entropies' error can be tenfold too, and isn't in the spread."}, "known_errors": ["Against measurements on small molecules, ωB97M-V missed three of our five marks. Its reaction enthalpies are off by 7 kJ/mol on average (8%) in 27 cases with no transition metal, which passed, and by 20 (24%) in 14 with one, which missed. Its 16 rates of abstraction are off threefold on average, which passed. Its 12 other rates are off twentyfold, and their changes between like cases by 106%, which missed. The worst are its only two of transition metals: Ti(NMe2)4 with NH3 is ten million times too slow, for no known reason, and Fe(CO)4 with H2, which changes spin, 20,000 times too fast. Its 20 activation energies are off by 7 kJ/mol (42%), which missed. In that order CCSD(T), which lacks that Ti case, is off by 6%, 16%, elevenfold, eightfold and 21%. Four more cases have no calculated rate. Nearly all the rates are of silanes and germanes, and none is of Mo, W, Ru, Rh or Ir, nor of an exchange between centres, a silylation, an addition to an oxo or a transfer of O.", "In 47 random cases with a rate, most of them small, a separate search from other random starts gave one over ten times higher in 1 (2%), by 300,000 times, and over ten times lower in 2.", "DFT refines only the potential's lowest saddle for a stage, unless that fails. "], "molecules": {"HfHCl3": {"spin": "singlet", "reacting_bonds": ["Hf–Cl 2.32 Å, order 1.16"], "charges_e": ["Hf +0.66"], "dipole_D": 0.1, "symmetry_number": 3}, "BH3": {"spin": "singlet", "reacting_bonds": ["B–H 1.20 Å, order 0.98"], "charges_e": ["B +0.18"], "dipole_D": 0.0, "symmetry_number": 6}, "HfH2Cl2": {"spin": "singlet", "reacting_bonds": ["Hf–H 1.84 Å, order 0.97"], "charges_e": ["Hf +0.69"], "dipole_D": 0.22, "symmetry_number": 2}, "BH2Cl": {"spin": "singlet", "reacting_bonds": ["B–Cl 1.74 Å, order 1.32"], "charges_e": ["B +0.17"], "dipole_D": 0.64, "symmetry_number": 2}}, "reaction_enthalpy_at_298_K_kJ_mol": {"ωB97M-V": 109.2, "PW6B95-D3(BJ)": 110.6, "PBE0-D3(BJ)": 109.1, "r²SCAN-D4": 114.2, "CCSD(T)": 116.3, "range": "7.2 kJ/mol, 6% of their mean size", "signs": "agree"}, "of_which_zero_point_kJ_mol": -1.2, "reaction_entropy_at_298_K_J_mol_K": 18.9, "ωB97M-V_reaction_free_energy_at_1_bar_kJ_mol": {"100 °C": 101.8, "200 °C": 99.5, "300 °C": 97.1, "400 °C": 94.6}, "paths": [{"whole_spin": "singlet", "tries": 64, "path": "The lowest found. A lower one may exist.", "stages": [{"no_barrier": "On the potential the free reactants can fall together into the products' complex with no barrier. ωB97X-D3(BJ) single points at 23 places on that approach, from +1 to -99 kJ/mol over those molecules in their lowest spins, show none over 4 kJ/mol, though one between two of them wouldn't show, and that functional and basis tend to bind more than ωB97M-V does."}], "lowest_complexes_found": [{"what": "the reactants' complex", "enthalpy_over_the_free_reactants_at_298_K_kJ_mol": {"ωB97M-V": -206.3, "PW6B95-D3(BJ)": -220.7, "PBE0-D3(BJ)": -226.9, "r²SCAN-D4": -225.6, "range": "20.6 kJ/mol, 9% of their mean size", "signs": "agree"}, "entropy_at_298_K_J_mol_K": -151.4, "parting": ["Hf–Cl 2.32 Å, order 1.19", "B–H 1.25 Å, order 0.66"], "forming": ["Hf–H 2.11 Å, order 0.29", "B–Cl 3.77 Å, order 0.00"], "other_bonds_between_the_two": ["Hf–B 2.28 Å, order 0.59", "Hf–H 2.11 Å, order 0.29", "H–B 1.25 Å, order 0.66"], "charge_on_the_first_reactants_atoms_e": 0.13}]}], "rates": {"no_saddle": "The methods enter only by the reaction's free energy, so their agreement says nothing of the rate's error.", "°C": [100, 200, 300, 400], "log10_rate_constant_cm3_per_molecule_and_s": {"ωB97M-V": [-23.7, -20.4, -18.2, -16.7], "PW6B95-D3(BJ)": [-23.9, -20.6, -18.3, -16.8], "PBE0-D3(BJ)": [-23.7, -20.4, -18.2, -16.7], "r²SCAN-D4": [-24.4, -20.9, -18.7, -17.1], "CCSD(T)": [-24.7, -21.2, -18.9, -17.2], "range": [1.0, 0.8, 0.7, 0.5]}, "ωB97M-V_log10_chance_per_collision": [-14.5, -11.2, -9.1, -7.6], "ωB97M-V_limited_at_300_°C_by": "the products' parting, so this is only a ceiling, and the need to line up can make the real rate far lower"}, "doubts": ["Some of these results are doubtful; see the notes after them."], "notes_on_the_results": {"doubts": ["At 100 °C and 1 bar a complex's free energy in ωB97M-V is 150 kJ/mol under both the free reactants' and the products'. So once collisions have cooled it the pair can be held there, and the products may come far more slowly than this rate, which counts only free reactants."]}, "run_times": ["search over shapes, conformers and spins, with the learned potential OrbMol-v2, 4 runs (4 to 5 atoms): 12 to 20 s each on 4 vCPUs (AMD EPYC, Intel Xeon).", "ωB97X-D3(BJ) relaxations and vibrations, and single points in four functionals, in PySCF (5 atoms): 129 s on 8 vCPUs (AMD EPYC).", "ωB97X-D3(BJ) relaxations and vibrations, and single points in four functionals, in PySCF, 3 runs (4 to 5 atoms): 14 to 98 s each on 4 vCPUs (AMD EPYC).", "search for a reaction's path, with the learned potential OrbMol-v2 (9 atoms): 126 s on 16 vCPUs (AMD EPYC).", "ωB97X-D3(BJ) single points along a path, in PySCF (9 atoms): 117 s on 8 vCPUs (AMD EPYC).", "ωB97X-D3(BJ) relaxation of a complex, its vibrations, and single points in four functionals, in PySCF (9 atoms): 439 s on 8 vCPUs (AMD EPYC).", "CCSD(T) in a triple-zeta basis, and MP2 in that and a quadruple-zeta one, in PySCF (5 atoms): 132 s on 8 vCPUs (AMD EPYC).", "CCSD(T) in a triple-zeta basis, and MP2 in that and a quadruple-zeta one, in PySCF, 3 runs (4 to 5 atoms): 5 to 170 s each on 4 vCPUs (AMD EPYC, Intel Xeon)."]}